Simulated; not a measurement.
{"material": "amorphous Si₅₉Ta₂₈Al₁₃ oxynitride with 24% N", "family": "silicate, aluminate and oxynitride glasses", "design": {"Al": 13, "Mg": 0, "Sr": 0, "La": 0, "Y": 0, "Sc": 0, "Ta": 28, "Ti": 0, "nitrogen": 24}, "nominal_atomic_percent": {"Si": 20.68, "Ta": 9.81, "Al": 4.56, "O": 49.36, "N": 15.59}, "method": "One small cell of this glass, which a learned potential quenched from the melt. r²SCAN in the DFT code relaxed the atoms without spin, in a cell whose volume the potential had set, and HSE06 was run on the result. A gap lies between a cell's highest filled and lowest empty levels at Γ, so tail and defect states count. The formation energy is from the elements' crystals and O₂ and N₂ molecules, with no correction. The quench is many orders of magnitude faster than any real melt's, and the glass has no hydrogen or pores, so a deposited film may be denser or lighter. This composition may crystallise, unmix or lose nitrogen when it is really melted.", "check_against_measurements": "None of these values has been checked against measurements.", "atoms_in_the_cell": {"Al": 3, "N": 13, "O": 39, "Si": 17, "Ta": 8}, "shows_crystalline_order": false, "formation_energy_ev_per_atom": -2.401, "r2scan_gap_ev": 3.191, "hse06_gap_ev": 4.118, "relaxation": {"converged": true, "steps": 8, "energy_change_ev": -0.219, "largest_force_left_ev_per_angstrom": 0.019}, "structure_from_the_learned_potential": {"cubic_cell_side_angstrom": 10.453, "positions_angstrom": {"Al": [[1.956, 0.494, 5.235], [4.812, 3.021, 0.436], [1.532, 4.947, 2.759]], "N": [[8.134, 2.59, 9.446], [9.284, 8.241, 3.459], [8.716, 10.325, 4.735], [2.278, 0.738, 1.756], [2.58, 6.905, 10.347], [10.371, 1.031, 0.172], [4.38, 10.0, 8.441], [4.867, 7.895, 10.029], [2.999, 1.71, 4.368], [0.403, 6.114, 1.86], [4.781, 7.949, 4.961], [8.977, 7.779, 0.81], [9.866, 6.501, 8.751]], "O": [[9.671, 8.349, 6.667], [7.49, 4.109, 4.748], [0.355, 0.439, 5.95], [0.338, 3.975, 9.372], [2.855, 6.1, 2.242], [8.568, 1.607, 6.929], [8.624, 5.78, 3.063], [7.387, 10.069, 9.927], [4.916, 4.743, 0.3], [0.936, 7.297, 5.088], [2.865, 9.851, 6.213], [9.106, 3.236, 2.093], [4.353, 2.48, 1.983], [2.497, 1.559, 9.439], [6.673, 3.44, 7.194], [0.663, 4.85, 4.351], [3.909, 9.296, 2.831], [1.439, 9.799, 3.957], [0.961, 5.241, 6.969], [4.051, 7.481, 7.325], [9.865, 9.17, 9.092], [5.089, 3.209, 5.125], [5.25, 0.551, 5.481], [6.446, 8.932, 7.172], [9.704, 2.508, 4.741], [4.977, 2.057, 9.507], [1.559, 8.53, 1.823], [6.568, 9.149, 3.327], [3.011, 5.769, 5.446], [5.282, 7.112, 2.314], [3.73, 1.925, 7.087], [2.04, 9.666, 10.003], [5.574, 5.58, 6.045], [9.106, 4.162, 7.401], [7.326, 7.221, 9.268], [1.52, 8.003, 7.928], [8.447, 10.37, 1.991], [1.907, 3.341, 2.376], [8.596, 5.08, 0.137]], "Si": [[8.094, 2.917, 7.8], [6.228, 4.12, 5.802], [4.275, 1.889, 5.508], [9.424, 6.984, 2.269], [5.156, 8.356, 3.36], [9.347, 1.169, 5.595], [1.7, 7.002, 1.32], [8.674, 6.607, 10.005], [4.332, 6.612, 5.928], [8.13, 9.559, 3.359], [2.359, 9.709, 2.574], [10.36, 7.995, 8.101], [1.623, 0.716, 0.115], [1.382, 5.821, 5.538], [2.915, 2.101, 2.662], [3.905, 1.247, 8.605], [10.31, 4.964, 8.141]], "Ta": [[4.695, 9.418, 6.378], [10.281, 8.907, 4.974], [9.422, 3.219, 0.099], [9.116, 9.902, 0.242], [4.363, 6.447, 0.776], [9.098, 4.062, 3.764], [3.042, 8.384, 9.038], [6.284, 8.819, 9.039]]}}, "structure_relaxed_by_dft": {"cubic_cell_side_angstrom": 10.453, "positions_angstrom": {"Al": [[1.93, 0.519, 5.225], [4.805, 3.042, 0.389], [1.558, 4.945, 2.761]], "N": [[8.132, 2.647, 9.443], [9.275, 8.237, 3.495], [8.729, 10.308, 4.754], [2.281, 0.73, 1.743], [2.599, 6.93, 10.362], [10.371, 1.033, 0.164], [4.372, 10.007, 8.415], [4.883, 7.844, 9.95], [2.996, 1.717, 4.349], [0.423, 6.117, 1.897], [4.773, 7.938, 4.966], [9.022, 7.798, 0.835], [9.897, 6.483, 8.773]], "O": [[9.649, 8.298, 6.673], [7.444, 4.104, 4.749], [0.346, 0.43, 5.991], [0.273, 3.937, 9.354], [2.88, 6.091, 2.238], [8.545, 1.602, 6.947], [8.651, 5.771, 3.088], [7.362, 10.068, 9.913], [4.939, 4.757, 0.266], [0.946, 7.28, 5.057], [2.901, 9.89, 6.15], [9.04, 3.23, 2.149], [4.337, 2.496, 1.933], [2.503, 1.56, 9.461], [6.653, 3.441, 7.201], [0.682, 4.812, 4.351], [3.9, 9.298, 2.854], [1.421, 9.814, 3.956], [0.955, 5.242, 6.971], [4.014, 7.489, 7.307], [9.849, 9.135, 9.105], [5.05, 3.237, 5.132], [5.269, 0.59, 5.517], [6.458, 8.91, 7.169], [9.686, 2.494, 4.762], [4.985, 2.076, 9.462], [1.564, 8.526, 1.831], [6.549, 9.174, 3.348], [3.007, 5.746, 5.444], [5.297, 7.134, 2.296], [3.695, 1.932, 7.078], [2.057, 9.645, 10.005], [5.562, 5.589, 6.09], [9.093, 4.181, 7.358], [7.411, 7.246, 9.283], [1.511, 8.026, 7.919], [8.461, 10.325, 1.992], [1.901, 3.339, 2.329], [8.646, 5.094, 0.189]], "Si": [[8.093, 2.937, 7.774], [6.199, 4.13, 5.814], [4.251, 1.904, 5.509], [9.446, 6.983, 2.3], [5.149, 8.358, 3.367], [9.343, 1.158, 5.612], [1.727, 6.996, 1.349], [8.735, 6.606, 10.05], [4.313, 6.619, 5.935], [8.128, 9.554, 3.379], [2.356, 9.708, 2.579], [10.356, 7.982, 8.103], [1.616, 0.702, 0.105], [1.378, 5.8, 5.524], [2.912, 2.103, 2.634], [3.894, 1.251, 8.592], [10.3, 4.957, 8.131]], "Ta": [[4.709, 9.444, 6.354], [10.303, 8.901, 5.001], [9.421, 3.208, 0.112], [9.101, 9.915, 0.236], [4.391, 6.471, 0.747], [9.066, 4.054, 3.792], [3.047, 8.385, 9.013], [6.327, 8.769, 9.009]]}}, "run_times": ["a learned potential's quench at 7 K/ps in LAMMPS, 4 melts to a run, 4 runs (399 to 402 atoms): 3,149 to 3,782 s each on 4 vCPUs (AMD EPYC, Intel Xeon).", "a learned potential's quench of 6 small cells in LAMMPS (80 atoms): 224 s on 4 vCPUs (AMD EPYC).", "r²SCAN relaxation, 6 runs (80 atoms): 29 to 86 s each on 16 vCPUs (AMD EPYC, Intel Xeon).", "r²SCAN single point, 6 runs (80 atoms): 6 to 9 s each on 16 vCPUs (AMD EPYC, Intel Xeon).", "HSE06 single point, 6 runs (80 atoms): 13 to 34 s each on 16 vCPUs (AMD EPYC, Intel Xeon)."]}